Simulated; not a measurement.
{"formula": "La5Sn2P2", "space_group": "Cmce", "property": "orbital make-up of the electronic states", "method": {"name": "r²SCAN+rVV10, with Löwdin's projections of the states", "program": "our DFT code", "known_error": "In our tests on 61 crystals, our DFT code and VASP agreed within 0.05 eV on a centre and 1 point on a share nine times in ten, but another choice of orbitals often changes a share by 10 to 60% of itself, and typically moves a centre by 0.1 eV, or by 0.3 for an early metal's d and 0.7 for a metal's p."}, "notes": ["Our DFT code projects the states on free atoms' orbitals, made orthogonal by Löwdin's method, and our own script averages over energy, so counts and shares are approximate.", "A shell's centre is the mean energy of the middle 80% of its filled states, over all its element's atoms, and its marks are the means around their 10% and 90% points. Its count includes its share of the bonds, so a formally empty shell has one too.", "Energies are from the Fermi level, and states are counted down to −12 eV, or −17 for La 5d, Sn 5s, Sn 5p and P 3p. A shell may have gaps between its marks, so its centre is a mean and needn't be a level. Weight in a distant band can pull a mark far out, and the centre too.", "Densities of states are of both spins, and are converged to about 5%, except beside narrow peaks and in dips. Those at the Fermi level are averaged over about 0.1 eV, so beside a steep edge they take in its tail.", "The rest of the states lies in shells that aren't named, such as most elements' outer s, or in no orbital, as between the atoms. Most metals' empty p shells aren't projected on, so their neighbours' counts and shares take in part of that weight.", "The d shell of La is wide enough to take in part of the neighbours' states, so its weight in the filled states and at the Fermi level can be too high.", "The f shell of La is empty in the free atom, so its count is mixed in from other states, and its weight in the filled states and at the Fermi level depends much on the projection.", "These states are calculated without spin–orbit coupling, which would split Sn 5p."], "structure": {"cell": {"a": 15.366, "b": 8.185, "c": 8.363}, "sites": [["La", "4a", 0, 0, 0], ["La", "16g", 0.1498, 0.1756, 0.3372], ["Sn", "8f", 0, 0.125, 0.627], ["P", "8d", 0.1976, 0, 0]], "relaxed_in": "r²SCAN+rVV10", "starting_structure": "a guess, made by putting other elements into a known structure and scaling its cell"}, "values": {"filled_shells": {"La 5d": {"electrons_per_atom": 2.1, "centre_eV": null, "lower_mark_eV": null, "upper_mark_eV": -0.2}, "La 4f": {"electrons_per_atom": 0.1, "centre_eV": -1.7, "lower_mark_eV": -4.4, "upper_mark_eV": -0.2}, "Sn 5s": {"electrons_per_atom": 1.3, "centre_eV": -7.19, "lower_mark_eV": -8.2, "upper_mark_eV": -5.4}, "Sn 5p": {"electrons_per_atom": 2.8, "centre_eV": -1.87, "lower_mark_eV": -3.7, "upper_mark_eV": -0.9}, "P 3p": {"electrons_per_atom": 3.8, "centre_eV": -2.67, "lower_mark_eV": -3.4, "upper_mark_eV": -1.8}}, "states_at_the_fermi_level_per_eV_per_atom": 0.74, "mean_states_per_eV_per_atom_in_ranges_from_the_fermi_level": {"−1.5 to 0 eV": 0.52, "−0.3 to 0 eV": 0.91, "0 to 0.3 eV": 0.63, "0 to 1.5 eV": 0.98}, "shares_at_the_fermi_level_percent": {"La 5d": 82, "La 4f": 6, "Sn 5p": 6, "P 3p": 2, "the rest": 4}, "states_at_the_fermi_level_per_eV_per_atom_of_its_element": {"La 5d": 1.09, "La 4f": 0.083, "Sn 5s": 0.011, "Sn 5p": 0.18, "P 3p": 0.066}}, "ground_state": {"method": "r²SCAN+rVV10", "program": "our DFT code", "energy_above_hull_meV_per_atom": 75, "magnetic_order": "none"}, "notes_on_the_results": {"notes": ["Part of La 5d lies far down, among the s bands, which pull its lower mark down to −6.5 eV, and can pull its centre too, which comes out at −2.07 eV, so neither is given as a value.", "Within 1.5 eV of the Fermi level the density of states, per eV and atom and averaged over about 0.1 eV, is highest (1.88) at the upper end of that range. Within 1.5 eV of the Fermi level it is lowest (0.075) at −0.55 eV."]}, "run_times": {"this_property": ["Our DFT code, r²SCAN+rVV10 single point with density of states (18 atoms, 5×5×5 k-mesh, 648-point k-mesh for the density of states): 83 s on 16 vCPUs (Intel Xeon)."]}}